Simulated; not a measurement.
{"series": "Paramagnetic pairs with W on a site of Hf in Hf₀.₅Zr₀.₅O₂ in hafnia's polar orthorhombic form, with Hf and Zr in alternate (001) planes, at the charge +1", "what_changes": "its partner (a small v is a vacancy)", "about": "These values are gathered from the members' own records, and the series may have further members that aren't given here. A pair of members is compared in the methods that have both. The methods disagree on it if two put it in opposite orders, each by more than any stated margin, and it's otherwise too close to tell if one is within that margin. Signs are counted likewise. A percentage is null where the mean size is within the margin. Agreement between methods doesn't show that they're right.", "quantities": [{"quantity": "the principal hyperfine coupling of ¹⁷⁷Hf, for the shell and along the axis where it's largest in HSE06, in MHz", "methods_and_checks": ["These are calculated by DFT in VASP, in HSE06, a dielectric-dependent PBE0, r²SCAN and PBEsol, all at HSE06's static structure, with no spin–orbit coupling. Even in the hybrids, a small isotropic part can be off by tens of per cent or more for that reason, as each record's tests on radicals show. Each cell has one k-point. For the same spin density a coupling goes as 1/S. Against measured couplings, HSE06's median error in size was 7% for nuclei other than transition-metal guests' own, which passed our check, and 39% for those, which missed it: d³ and d⁵ ions were too small, and the d⁷ and d⁸ ions of Co, Ni and Cu too large."], "members": [{"member": "C_O, S = 1/2", "note": "on site 2 of O's 4 kinds (2 Hf and 1 Zr at a mean 2.11 Å in the crystal); a small coupling of Zr is rough; the PAW file's error in its metal's a is large; never the lowest charge", "HSE06": -11.4, "DD-PBE0": -11.1, "r²SCAN": -14.5, "PBEsol": -9.15}, {"member": "F_O, S = 1", "note": "on site 2 of O's 4 kinds (2 Hf and 1 Zr at a mean 2.11 Å in the crystal); a small coupling of Zr is rough; the PAW file's error in its metal's a is large", "HSE06": 10.1, "DD-PBE0": 10.4, "r²SCAN": 10.2, "PBEsol": 12.0}, {"member": "H_i, S = 1", "note": "a small coupling of Zr is rough; the PAW file's error in its metal's a is large", "HSE06": 9.98, "DD-PBE0": 10.3, "r²SCAN": 10.1, "PBEsol": 12.0}, {"member": "Mg_Hf, S = 1/2", "note": "a small coupling of Zr is rough", "HSE06": -16.4, "DD-PBE0": -16.0, "r²SCAN": -17.0, "PBEsol": -14.8}, {"member": "O_i, S = 1/2", "note": "a small coupling of Zr is rough; never the lowest charge", "HSE06": -3.67, "DD-PBE0": -3.21, "r²SCAN": -3.14, "PBEsol": -1.68}, {"member": "Si_Hf, S = 1/2", "note": "a small coupling of Zr is rough; the PAW file's error in its metal's a is large", "HSE06": 5.27, "DD-PBE0": 5.41, "r²SCAN": 5.19, "PBEsol": 5.91}, {"member": "Sr_Hf, S = 1/2", "note": "a small coupling of Zr is rough; never the lowest charge", "HSE06": -27.4, "DD-PBE0": -26.0, "r²SCAN": -24.4, "PBEsol": -19.9}, {"member": "v_O, S = 1/2", "note": "on site 3 of O's 4 kinds (2 Hf and 2 Zr at a mean 2.19 Å in the crystal); a small coupling of Zr is rough; the PAW file's error in its metal's a is large", "HSE06": 17.5, "DD-PBE0": 17.8, "r²SCAN": 17.9, "PBEsol": 19.8}], "agreement": {"margin": 1.0, "all methods": {"on_each_member's_sign": {"agree": 8, "disagree": 0}, "on_each_pair's_order": {"agree": 27, "disagree": 0, "too_close_to_tell": 1}}, "DD-PBE0 against HSE06": {"on_each_member's_sign": {"agree": 8, "disagree": 0}, "on_each_pair's_order": {"agree": 27, "disagree": 0, "too_close_to_tell": 1}, "mean_difference": 0.453, "mean_absolute_difference_as_percent_of_the_mean_size": 3.6, "mean_absolute_difference_in_changes_between_members_as_percent_of_their_mean_size": 1.9}, "r²SCAN against HSE06": {"on_each_member's_sign": {"agree": 8, "disagree": 0}, "on_each_pair's_order": {"agree": 27, "disagree": 0, "too_close_to_tell": 1}, "mean_difference": 0.0462, "mean_absolute_difference_as_percent_of_the_mean_size": 7.8, "mean_absolute_difference_in_changes_between_members_as_percent_of_their_mean_size": 9.6}, "PBEsol against HSE06": {"on_each_member's_sign": {"agree": 8, "disagree": 0}, "on_each_pair's_order": {"agree": 27, "disagree": 0, "too_close_to_tell": 1}, "mean_difference": 2.52, "mean_absolute_difference_as_percent_of_the_mean_size": 19.9, "mean_absolute_difference_in_changes_between_members_as_percent_of_their_mean_size": 10.1}}}, {"quantity": "the principal hyperfine coupling of ¹⁷O, for the shell and along the axis where it's largest in HSE06, in MHz", "methods_and_checks": ["These are calculated by DFT in VASP, in HSE06, a dielectric-dependent PBE0, r²SCAN and PBEsol, all at HSE06's static structure, with no spin–orbit coupling. Even in the hybrids, a small isotropic part can be off by tens of per cent or more for that reason, as each record's tests on radicals show. Each cell has one k-point. For the same spin density a coupling goes as 1/S. Against measured couplings, HSE06's median error in size was 7% for nuclei other than transition-metal guests' own, which passed our check, and 39% for those, which missed it: d³ and d⁵ ions were too small, and the d⁷ and d⁸ ions of Co, Ni and Cu too large."], "members": [{"member": "C_O, S = 1/2", "note": "on site 2 of O's 4 kinds (2 Hf and 1 Zr at a mean 2.11 Å in the crystal); a small coupling of Zr is rough; the PAW file's error in its metal's a is large; never the lowest charge", "HSE06": -53.9, "DD-PBE0": -52.8, "r²SCAN": -57.3, "PBEsol": -46.8}, {"member": "F_O, S = 1", "note": "on site 2 of O's 4 kinds (2 Hf and 1 Zr at a mean 2.11 Å in the crystal); a small coupling of Zr is rough; the PAW file's error in its metal's a is large", "HSE06": 5.79, "DD-PBE0": 5.69, "r²SCAN": 1.84, "PBEsol": 6.16}, {"member": "H_i, S = 1", "note": "a small coupling of Zr is rough; the PAW file's error in its metal's a is large", "HSE06": 5.89, "DD-PBE0": 5.8, "r²SCAN": 1.92, "PBEsol": 6.31}, {"member": "Mg_Hf, S = 1/2", "note": "a small coupling of Zr is rough", "HSE06": -306.0, "DD-PBE0": -298.0, "r²SCAN": -340.0, "PBEsol": -218.0}, {"member": "O_i, S = 1/2", "note": "a small coupling of Zr is rough; never the lowest charge", "HSE06": -248.0, "DD-PBE0": -238.0, "r²SCAN": -265.0, "PBEsol": -193.0}, {"member": "Si_Hf, S = 1/2", "note": "a small coupling of Zr is rough; the PAW file's error in its metal's a is large", "HSE06": -16.2, "DD-PBE0": -15.9, "r²SCAN": -20.4, "PBEsol": -12.8}, {"member": "Sr_Hf, S = 1/2", "note": "a small coupling of Zr is rough; never the lowest charge", "HSE06": -249.0, "DD-PBE0": -241.0, "r²SCAN": -268.0, "PBEsol": -194.0}, {"member": "v_O, S = 1/2", "note": "on site 3 of O's 4 kinds (2 Hf and 2 Zr at a mean 2.19 Å in the crystal); a small coupling of Zr is rough; the PAW file's error in its metal's a is large", "HSE06": -15.0, "DD-PBE0": -14.7, "r²SCAN": -18.8, "PBEsol": -11.3}], "agreement": {"margin": 1.0, "all methods": {"on_each_member's_sign": {"agree": 8, "disagree": 0}, "on_each_pair's_order": {"agree": 26, "disagree": 0, "too_close_to_tell": 2}}, "DD-PBE0 against HSE06": {"on_each_member's_sign": {"agree": 8, "disagree": 0}, "on_each_pair's_order": {"agree": 26, "disagree": 0, "too_close_to_tell": 2}, "mean_difference": 3.44, "mean_absolute_difference_as_percent_of_the_mean_size": 3.1, "mean_absolute_difference_in_changes_between_members_as_percent_of_their_mean_size": 3.2}, "r²SCAN against HSE06": {"on_each_member's_sign": {"agree": 8, "disagree": 0}, "on_each_pair's_order": {"agree": 26, "disagree": 0, "too_close_to_tell": 2}, "mean_difference": -11.2, "mean_absolute_difference_as_percent_of_the_mean_size": 9.9, "mean_absolute_difference_in_changes_between_members_as_percent_of_their_mean_size": 7.9}, "PBEsol against HSE06": {"on_each_member's_sign": {"agree": 8, "disagree": 0}, "on_each_pair's_order": {"agree": 26, "disagree": 0, "too_close_to_tell": 2}, "mean_difference": 26.6, "mean_absolute_difference_as_percent_of_the_mean_size": 23.7, "mean_absolute_difference_in_changes_between_members_as_percent_of_their_mean_size": 24.9}}}, {"quantity": "the principal hyperfine coupling of ⁹¹Zr, for the shell and along the axis where it's largest in HSE06, in MHz", "methods_and_checks": ["These are calculated by DFT in VASP, in HSE06, a dielectric-dependent PBE0, r²SCAN and PBEsol, all at HSE06's static structure, with no spin–orbit coupling. Even in the hybrids, a small isotropic part can be off by tens of per cent or more for that reason, as each record's tests on radicals show. Each cell has one k-point. For the same spin density a coupling goes as 1/S. Against measured couplings, HSE06's median error in size was 7% for nuclei other than transition-metal guests' own, which passed our check, and 39% for those, which missed it: d³ and d⁵ ions were too small, and the d⁷ and d⁸ ions of Co, Ni and Cu too large."], "members": [{"member": "C_O, S = 1/2", "note": "on site 2 of O's 4 kinds (2 Hf and 1 Zr at a mean 2.11 Å in the crystal); a small coupling of Zr is rough; the PAW file's error in its metal's a is large; never the lowest charge", "HSE06": 4.17, "DD-PBE0": 4.39, "r²SCAN": 6.27, "PBEsol": 3.28}, {"member": "F_O, S = 1", "note": "on site 2 of O's 4 kinds (2 Hf and 1 Zr at a mean 2.11 Å in the crystal); a small coupling of Zr is rough; the PAW file's error in its metal's a is large", "HSE06": -8.53, "DD-PBE0": -8.99, "r²SCAN": -7.74, "PBEsol": -9.72}, {"member": "H_i, S = 1", "note": "a small coupling of Zr is rough; the PAW file's error in its metal's a is large", "HSE06": -8.31, "DD-PBE0": -8.24, "r²SCAN": -7.32, "PBEsol": -10.0}, {"member": "Mg_Hf, S = 1/2", "note": "a small coupling of Zr is rough", "HSE06": 10.8, "DD-PBE0": 10.2, "r²SCAN": 10.4, "PBEsol": 9.35}, {"member": "O_i, S = 1/2", "note": "a small coupling of Zr is rough; never the lowest charge", "HSE06": -3.93, "DD-PBE0": -3.68, "r²SCAN": -4.2, "PBEsol": -2.91}, {"member": "Si_Hf, S = 1/2", "note": "a small coupling of Zr is rough; the PAW file's error in its metal's a is large", "HSE06": -20.5, "DD-PBE0": -20.7, "r²SCAN": -18.3, "PBEsol": -22.5}, {"member": "Sr_Hf, S = 1/2", "note": "a small coupling of Zr is rough; never the lowest charge", "HSE06": -26.0, "DD-PBE0": -26.6, "r²SCAN": -25.2, "PBEsol": -23.0}, {"member": "v_O, S = 1/2", "note": "on site 3 of O's 4 kinds (2 Hf and 2 Zr at a mean 2.19 Å in the crystal); a small coupling of Zr is rough; the PAW file's error in its metal's a is large", "HSE06": 18.7, "DD-PBE0": 15.7, "r²SCAN": 14.5, "PBEsol": 8.83}], "agreement": {"margin": 1.0, "all methods": {"on_each_member's_sign": {"agree": 8, "disagree": 0}, "on_each_pair's_order": {"agree": 25, "disagree": 0, "too_close_to_tell": 3}}, "DD-PBE0 against HSE06": {"on_each_member's_sign": {"agree": 8, "disagree": 0}, "on_each_pair's_order": {"agree": 27, "disagree": 0, "too_close_to_tell": 1}, "mean_difference": -0.54, "mean_absolute_difference_as_percent_of_the_mean_size": 5.3, "mean_absolute_difference_in_changes_between_members_as_percent_of_their_mean_size": 5.7}, "r²SCAN against HSE06": {"on_each_member's_sign": {"agree": 8, "disagree": 0}, "on_each_pair's_order": {"agree": 27, "disagree": 0, "too_close_to_tell": 1}, "mean_difference": 0.251, "mean_absolute_difference_as_percent_of_the_mean_size": 11.6, "mean_absolute_difference_in_changes_between_members_as_percent_of_their_mean_size": 11.9}, "PBEsol against HSE06": {"on_each_member's_sign": {"agree": 8, "disagree": 0}, "on_each_pair's_order": {"agree": 25, "disagree": 0, "too_close_to_tell": 3}, "mean_difference": -1.63, "mean_absolute_difference_as_percent_of_the_mean_size": 20.9, "mean_absolute_difference_in_changes_between_members_as_percent_of_their_mean_size": 21.1}}}]}